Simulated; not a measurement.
{"material": "perovskite CaTiO₃ with 5 Zr for Ti in 8 formula units, with its cations in a quasi-random order, stress-free", "wanted": "its energy against competing phases", "series": ["perovskite ATiO₃ with 5 Zr for Ti in 8 formula units, with its cations in a quasi-random order, stress-free: A changes", "perovskite CaTiO₃ with n times 1 Zr for Ti, with its cations in a quasi-random order, stress-free: the share changes", "perovskite CaTiO₃ with 5 M for Ti in 8 formula units, with its cations in a quasi-random order, stress-free: M changes"], "method": "Plane-wave PAW DFT in VASP 6.6.1 (a patched build, r10), at 0 K and without spin, in a neutral periodic cell, Ca₈Ti₃Zr₅O₂₄. It has a cutoff of 600 eV, mostly the GW potentials, a correction for Pulay stress, and 8 k-points, moved a quarter of a step off Γ. Its cations' order is the one in that cell whose pair correlations are nearest to a random alloy's. The learned potential PET-MAD searched for distortions from 34 shaken starts, and PBEsol relaxed its lowest 3 minima and went on from the lowest. As the cell repeats, its remaining Ti atoms form endless sheets of sites under 4 Å apart. Each functional relaxed the atoms and the lattice itself, and went on downhill wherever a vibration at Γ was unstable, alone or with a strain, whose stiffness was taken from the learned potential. So only distortions with this cell's period were tried. Each other phase has its own search and relaxations, in a cell and on a k-mesh of its own. HSE06's energies are for the r²SCAN+rVV10 structures, as PBEsol's on a fine k-mesh plus the hybrid's change from it on a coarse one.", "definitions": "A formula unit is that of the undoped host, CaTiO₃, with its share of any added or missing atoms. Energies have no zero-point or thermal part, and no surfaces. A cell's framework is the bonds of the cations on Ti's sites, up to 1.3 times each one's mean length. The cell counts as its phase while it keeps most of the ideal framework's bonds, gains few others, and keeps roughly its shape, so it may be tilted, distorted, or rebuilt around a dopant. Coordinations are Hoppe's effective ones. Other compounds of these elements, which weren't tried, may lie lower.", "known_errors": ["These energies have no check against measurements for such oxides.", "In four cases, finer k-meshes moved these energies by up to 1.5 meV per formula unit (6% of that difference), and HSE06's by up to 4 meV (1% of that one).", "A doped cell is one arrangement, and not an average over them. So the arrangement, and the cell's shape, can decide the sign of a change, and of a trend with the share.", "The learned potential slightly favours polar forms. Of the first 135 cells that were searched again from another seed, two ended lower, by 1 and 4 meV per formula unit. "], "a_formula_unit_could_split_into": {"perovskite CaTiO₃": 0.375, "perovskite CaZrO₃": 0.625}, "its energy over the compounds into which it could split, in meV per formula unit": {"r²SCAN+rVV10": 72.4, "PBEsol": 64.4, "LDA": 73.1, "HSE06": 68.2, "methods_agree_on_the_sign": "yes"}, "each_phase_in_r²SCAN+rVV10": {"perovskite": {"space_group": "P1", "a_b_c_A": [3.929, 3.945, 3.933], "volume_per_formula_unit_A3": 60.93, "mean_bond_A_and_coordination": {"Ca": [2.445, 6.7], "Ti": [1.953, 5.4], "Zr": [2.086, 6.0]}, "framework's_bonds": {"ideal": 48, "lost": 0, "new": 0}, "largest_shift_from_an_ideal_site_A": 0.7, "HSE06_gap_eV": 4.62}, "perovskite CaTiO₃": {"space_group": "Pnma", "a_b_c_A": [3.813, 3.813, 3.802], "volume_per_formula_unit_A3": 55.25, "mean_bond_A_and_coordination": {"Ca": [2.462, 7.7], "Ti": [1.953, 6.0]}, "framework's_bonds": {"ideal": 24, "lost": 0, "new": 0}, "largest_shift_from_an_ideal_site_A": 0.44, "HSE06_gap_eV": 3.97}, "perovskite CaZrO₃": {"space_group": "Pnma", "a_b_c_A": [4.003, 4.003, 3.995], "volume_per_formula_unit_A3": 63.97, "mean_bond_A_and_coordination": {"Ca": [2.438, 6.3], "Zr": [2.098, 6.0]}, "framework's_bonds": {"ideal": 24, "lost": 0, "new": 0}, "largest_shift_from_an_ideal_site_A": 0.65, "HSE06_gap_eV": 5.68}}, "run_times": ["a search with the learned potential PET-MAD, 3 runs (20 to 40 atoms): 64 to 227 s each on 16 vCPUs (AMD EPYC).", "PBEsol relaxation in VASP, 4 runs (40 atoms): 211 to 319 s each on 32 vCPUs (AMD EPYC, Intel Xeon).", "PBEsol forces on displaced atoms in VASP, 13 runs (40 atoms): 1,105 to 2,349 s each on 32 vCPUs (AMD EPYC, Intel Xeon).", "r²SCAN+rVV10 relaxation in VASP (40 atoms): 1,587 s on 32 vCPUs (AMD EPYC).", "PBEsol permittivity and Born charges by perturbation theory in VASP, 2 runs (40 atoms): 1,350 to 1,420 s each on 32 vCPUs (AMD EPYC, Intel Xeon).", "r²SCAN+rVV10 forces on displaced atoms in VASP, 9 runs (40 atoms): 947 to 1,529 s each on 32 vCPUs (AMD EPYC, Intel Xeon).", "r²SCAN+rVV10 relaxation under constant forces in VASP, 2 runs (40 atoms): 1,138 to 1,654 s each on 32 vCPUs (Intel Xeon).", "r²SCAN+rVV10 levels on a fine mesh in VASP (40 atoms): 619 s on 32 vCPUs (Intel Xeon).", "PBEsol relaxation under constant forces in VASP, 2 runs (40 atoms): 261 to 316 s each on 32 vCPUs (AMD EPYC, Intel Xeon).", "PBEsol levels on a fine mesh in VASP, 2 runs (40 atoms): 551 to 952 s each on 32 vCPUs (AMD EPYC).", "LDA relaxation in VASP (40 atoms): 387 s on 32 vCPUs (AMD EPYC).", "LDA forces on displaced atoms in VASP, 4 runs (40 atoms): 242 to 1,683 s each on 32 vCPUs (AMD EPYC, Intel Xeon).", "LDA permittivity and Born charges by perturbation theory in VASP (40 atoms): 861 s on 32 vCPUs (AMD EPYC).", "LDA relaxation under constant forces in VASP, 2 runs (40 atoms): 361 to 393 s each on 32 vCPUs (AMD EPYC).", "LDA levels on a fine mesh in VASP (40 atoms): 549 s on 32 vCPUs (AMD EPYC).", "HSE06 single point in VASP, 3 runs (20 to 40 atoms): 455 to 1,187 s each on 32 vCPUs (AMD EPYC, Intel Xeon).", "dielectric-dependent hybrid single point in VASP (40 atoms): 1,150 s on 32 vCPUs (AMD EPYC).", "PBEsol relaxation in VASP, 4 runs (20 atoms): 86 to 145 s each on 16 vCPUs (AMD EPYC, Intel Xeon).", "PBEsol forces on displaced atoms in VASP, 4 runs (20 atoms): 560 to 636 s each on 16 vCPUs (AMD EPYC).", "r²SCAN+rVV10 relaxation in VASP, 2 runs (20 atoms): 630 to 686 s each on 16 vCPUs (AMD EPYC).", "PBEsol permittivity and Born charges by perturbation theory in VASP, 2 runs (20 atoms): 764 to 872 s each on 16 vCPUs (AMD EPYC).", "r²SCAN+rVV10 forces on displaced atoms in VASP, 5 runs (20 atoms): 498 to 1,066 s each on 16 vCPUs (AMD EPYC, Intel Xeon).", "LDA relaxation in VASP, 2 runs (20 atoms): 141 to 154 s each on 16 vCPUs (AMD EPYC).", "LDA forces on displaced atoms in VASP, 3 runs (20 atoms): 151 to 623 s each on 16 vCPUs (AMD EPYC).", "PBEsol levels on a fine mesh in VASP, 2 runs (20 atoms): 107 to 126 s each on 16 vCPUs (AMD EPYC, Intel Xeon)."]}